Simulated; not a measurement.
{"material": "Ia-3 La₂O₃(110) on P31c Ge₃N₄(10-10)", "family": "junctions of semiconductors and insulators", "design": {"substrate": "Ge3N4", "film": "La2O3 Ia-3", "fit": 1}, "method": "One abrupt interface between two stoichiometric slabs in vacuum, at 0 K, with the film strained to the substrate. Indices are on the axes of each space group's standard setting. Each crystal was relaxed beforehand in r²SCAN+rVV10 in VASP. The learned potential PET-MAD ranked its faces and endings, and with D3 chose the arrangement, and but for magnetic metals and some other magnets set the film's thinning and inner displacements and each slab's far face, which DFT holds as they are. r²SCAN+rVV10 in our DFT code (PAW, 480 eV, dipole correction) relaxed up to 6 Å on each side of the interface, and the same atoms of each slab alone, for up to three pairs of endings. The values are those of the pair with the highest work of separation less the cost of its two cuts, which is the potential's less what the bare slabs gain in DFT. Band edges are those of the unstrained bulk crystals in HSE06, plus any spin–orbit shift from r²SCAN in VASP, lined up by the atoms' potentials in each slab's middle, and followed to the interface along any field there.", "check_against_measurements": {"summary": "The valence offsets were compared with published measurements on 103 pairs, whatever face was measured, and the conduction offsets on 40, many of them derived from measured gaps. They were 0.91 and 0.93 eV off (root mean square). Half of the valence offsets were within 0.38 eV, but 19 missed by over 1 eV, and the worst by 3.9 eV. Sorted afterwards, those with a face that is said to be made neutral by a partly filled plane, or with a warning of a field, did no better than predicting no change, and those with a gap of over 6 eV were about 1.2 eV off. The work and the dipole are unchecked. About a fifth of the library was added after this comparison: most of its magnets, ordered alloys and semimetals, every crystal of over 24 atoms, and those with Pr, Nd or a noble gas.", "properties": {"valence offset": {"bar": "missed, with a mean error in a change of 0.92 eV, against a bar of 0.35 and 1.76 for predicting no change", "least_change_taken_as_resolved": "0.95 eV"}, "conduction offset": {"bar": "missed, with a mean error in a change of 0.70 eV, against a bar of 0.35 and 1.42 for predicting no change", "least_change_taken_as_resolved": "0.95 eV"}}}, "warnings": ["Only those faces of Ge₃N₄ that have small cells were tried, so it may have one of lower energy.", "Only those faces of La₂O₃ that have small cells were tried, so it may have one of lower energy.", "Nothing tests how far the two crystals would react in time, or whether this interface could be grown. Other faces, endings or oxygen contents can give very different values."], "caution": "Some of these results are doubtful; see the notes after them.", "substrate": {"formula": "Ge3N4", "space_group": "P31c", "lattice_lengths_A": [8.207, 8.207, 5.936], "face": "(10-10)", "cells_in_the_ending": 1, "outer_planes_before_relaxing": "Ge, GeN at 0.7 Å, N₄ at 1.3 Å, Ge at 1.8 Å (the cut goes through a plane of Ge₂, and leaves it partly filled, with Ge)", "on_the_relaxed_bare_face": "each element's outermost atom lies at a depth of 0.0 Å for Ge and 0.1 Å for N", "hse06_gap_eV": 3.82, "r2scan_rvv10_gap_without_spin_orbit_coupling_eV": 2.77, "spin_orbit_coupling_included": true, "bare_ionisation_energy_eV": 6.61, "bare_electron_affinity_eV": 2.79}, "film": {"formula": "La2O3", "space_group": "Ia-3", "lattice_lengths_A": [11.335, 11.335, 11.335], "face": "(110)", "cells_in_the_ending": 1, "outer_planes_before_relaxing": "La₃O₄, LaO₂ at 0.4 Å, LaO₃ at 2.0 Å, La₃O₃ at 2.4 Å", "on_the_relaxed_bare_face": "each element's outermost atom lies at a depth of 0.0 Å for O and 0.0 Å for La", "note": "The lattice lengths are the unstrained crystal's, and the bare levels the strained film's.", "hse06_gap_eV": 4.91, "r2scan_rvv10_gap_without_spin_orbit_coupling_eV": 3.78, "spin_orbit_coupling_included": true, "bare_ionisation_energy_eV": 5.19, "bare_electron_affinity_eV": 0.28}, "fit": "1 cell of La₂O₃(110) on 2 of Ge₃N₄(10-10), with [1-1-1] along [1-213], in 97.4 Å² and 268 atoms; the film is strained by +4.7% and +2.4% in the plane and −3.2% along its normal", "values": {"valence_offset_eV": -1.13, "conduction_offset_eV": -0.04, "work_of_separation_J_per_m2": 1.95, "shortest_distance_across_A": 1.75, "interface_dipole_eV": -2.55, "alignment": "between types I and II, as the two conduction edges are nearly level"}, "standard_errors": {"work_of_separation_J_per_m2": 0.13, "valence_offset_eV": 0.13, "conduction_offset_eV": 0.13, "interface_dipole_eV": 0.09}, "definitions": {"valence_offset_eV": "The film's valence edge less the substrate's.", "conduction_offset_eV": "The film's conduction edge less the substrate's.", "work_of_separation_J_per_m2": "The energy to part the interface into two relaxed slabs, with the film still strained.", "shortest_distance_across_A": "The shortest distance between an atom of the substrate and one of the film.", "interface_dipole_eV": "How far joining raises the film's levels against the substrate's, from where a common vacuum level puts them.", "standard_errors": "Rough allowances for tied endings, a field in a slab, charge in r²SCAN's bands or a semimetal's gap on the k-mesh. They aren't statistical, and leave out the method's own error."}, "search": ["the learned potential PET-MAD, with D3's dispersion, relaxed 64 placings of 2 pairs of endings, and has a work of separation of 1.96 J/m² for this one", "Ge₃N₄ ends, before relaxing and in one cell of its face, in Ge, GeN at 0.7 Å, N₄ at 1.3 Å, Ge at 1.8 Å (the cut goes through a plane of Ge₂, and leaves it partly filled, with Ge)", "La₂O₃ ends, before relaxing and in one cell of its face, in La₃O₄, LaO₂ at 0.4 Å, LaO₃ at 2.0 Å, La₃O₃ at 2.4 Å"], "other_endings": ["in the same DFT with La₂O₃ ending in LaO₃, La₃O₃ at 0.4 Å, La₃O₄ at 2.2 Å, LaO₂ at 2.5 Å, which ranks 0.27 J/m² behind: valence offset −1.40 eV, conduction offset −0.31 eV, dipole −2.72 eV and work of separation 1.68 J/m², with a bare ionisation energy of 5.28 eV for La₂O₃ and O–Ge nearest across (its joined cell's furthest atom, of O, moved 2.66 Å; less sure, for states deep in a bare slab's gap and a rearranged joined cell)", "another pair of endings ties with the first, in this ranking or in the potential's alone, so its values could have come first"], "bonding": "shortest distance across 1.75 Å (O–Ge, the film's atom first); contacts within 1.17 times their covalent radii and 0.7 Å of both atoms' shortest: O–Ge 3.1 per nm² at 1.75–1.82 Å, La–N 7.2 per nm² at 2.47–3.20 Å, La–Ge 2.1 per nm² at 3.13–3.48 Å", "structure": {"cell_A": [[5.936, 8.207, 0.0], [-5.936, 8.207, 0.0], [0.0, 0.0, 53.76]], "symbols": "Ge Ge N N N N N Ge Ge Ge Ge N N N N N N Ge Ge Ge Ge N N N N N Ge Ge Ge Ge N N N N N Ge Ge Ge Ge N N N N N N Ge Ge Ge Ge N N N N N Ge Ge Ge Ge N N N N N Ge Ge Ge Ge N N N N N N Ge Ge Ge Ge N N N N N Ge Ge Ge Ge N N N N N Ge Ge Ge Ge N N N N N N Ge Ge Ge Ge N N N N N Ge Ge Ge Ge N N N N N Ge Ge Ge Ge N N N N N N Ge Ge Ge Ge N N N N N Ge Ge Ge Ge N N N N N Ge Ge Ge Ge N N N N N N Ge Ge Ge Ge N N N N N Ge Ge O La O O La La O O La O La O O O La La O O O La O La O O La La O O La O La O O O La La O O O La O La O O La La O O La O La O O O La La O O O La O La O O La La O O La O La O O O La La O O O La O La O O La La O O La O La O O O La La O O O La", "substrate_atoms": 168, "positions_from_the_learned_potential_A": [[-0.08, 9.01, 7.05], [-3.19, 10.67, 7.75], [-4.22, 9.27, 7.2], [-1.42, 9.94, 7.68], [2.25, 4.08, 7.41], [0.11, 7.28, 7.64], [3.15, 6.63, 8.03], [1.81, 7.74, 8.3], [4.75, 6.83, 8.86], [-1.25, 9.91, 9.6], [2.81, 4.95, 8.87], [-1.34, 13.37, 9.58], [-2.87, 10.74, 9.7], [1.7, 8.21, 10.07], [4.73, 8.18, 10.1], [0.21, 2.6, 10.11], [1.56, 5.28, 10.25], [-0.03, 12.58, 10.58], [-4.21, 9.93, 10.65], [1.75, 6.82, 11.23], [4.73, 7.85, 11.88], [0.26, 6.89, 12.29], [3.23, 6.92, 12.31], [-0.37, 12.31, 12.41], [-4.32, 9.98, 12.48], [-1.35, 9.43, 12.8], [-0.0, 10.64, 13.09], [-0.0, 13.73, 13.51], [-2.97, 9.63, 13.67], [2.97, 6.54, 14.1], [1.62, 5.33, 14.39], [-1.35, 14.09, 14.71], [2.6, 8.21, 14.78], [0.26, 2.81, 14.88], [-2.71, 10.99, 14.89], [1.76, 3.77, 15.35], [-1.21, 10.92, 15.96], [-1.21, 14.04, 16.54], [-2.97, 8.45, 16.56], [-1.35, 9.31, 16.83], [3.23, 6.72, 17.13], [1.77, 4.1, 17.15], [-1.2, 12.31, 17.15], [0.26, 6.72, 17.16], [-4.32, 9.31, 17.46], [-0.0, 8.45, 17.73], [1.76, 5.83, 17.76], [1.76, 2.71, 18.34], [-1.21, 11.97, 18.95], [0.26, 2.78, 19.4], [-2.71, 11.02, 19.42], [-0.37, 8.21, 19.52], [1.62, 5.88, 19.59], [-1.35, 13.54, 19.91], [-0.0, 14.75, 20.2], [-0.0, 9.63, 20.62], [2.97, 5.53, 20.78], [-2.97, 10.64, 21.21], [-4.32, 9.43, 21.5], [-1.35, 9.98, 21.81], [2.6, 4.1, 21.89], [0.26, 6.92, 21.98], [3.23, 6.89, 22.0], [1.76, 7.85, 22.44], [4.72, 6.86, 23.04], [-1.24, 9.95, 23.62], [2.95, 4.39, 23.72], [-1.43, 13.57, 24.11], [-2.72, 10.85, 24.24], [-4.2, 8.25, 24.23], [-1.27, 8.2, 24.17], [0.23, 2.71, 24.28], [1.61, 5.15, 24.77], [-0.13, 13.26, 25.43], [-4.22, 9.99, 24.76], [1.68, 6.81, 25.58], [4.72, 7.81, 25.91], [0.2, 6.86, 26.61], [3.08, 7.32, 26.68], [-0.56, 12.26, 26.89], [-4.28, 9.99, 26.62], [-1.2, 9.35, 26.97], [-0.1, 10.64, 26.36], [-2.97, 9.09, 27.44], [-0.08, 0.8, 7.05], [2.75, 10.67, 7.75], [1.71, 9.27, 7.2], [4.51, 9.94, 7.68], [2.25, 12.29, 7.41], [0.11, 15.49, 7.64], [-2.79, 6.63, 8.03], [-4.12, 7.74, 8.3], [-1.19, 6.83, 8.86], [4.68, 9.91, 9.6], [-3.12, 4.95, 8.87], [-1.34, 5.16, 9.58], [3.07, 10.74, 9.7], [-4.24, 8.21, 10.07], [-1.21, 8.18, 10.1], [0.21, 10.81, 10.11], [1.56, 13.49, 10.25], [-0.03, 4.37, 10.58], [1.73, 9.93, 10.65], [-4.18, 6.82, 11.23], [-1.2, 7.85, 11.88], [0.26, 15.09, 12.29], [-2.71, 6.92, 12.31], [-0.37, 4.1, 12.41], [1.62, 9.98, 12.48], [4.58, 9.43, 12.8], [-0.0, 2.44, 13.09], [-0.0, 5.53, 13.51], [2.97, 9.63, 13.67], [-2.97, 6.54, 14.1], [1.62, 13.54, 14.39], [-1.35, 5.88, 14.71], [-3.34, 8.21, 14.78], [0.26, 11.02, 14.88], [3.23, 10.99, 14.89], [1.76, 11.97, 15.35], [-1.21, 2.71, 15.96], [-1.21, 5.83, 16.54], [2.97, 8.45, 16.56], [4.58, 9.31, 16.83], [-2.71, 6.72, 17.13], [1.77, 12.31, 17.15], [-1.2, 4.1, 17.15], [0.26, 14.92, 17.16], [1.62, 9.31, 17.46], [-0.0, 0.25, 17.73], [-4.17, 5.83, 17.76], [1.76, 10.92, 18.34], [-1.21, 3.77, 18.95], [0.26, 10.99, 19.4], [3.23, 11.02, 19.42], [5.56, 8.21, 19.52], [1.62, 14.09, 19.59], [-1.35, 5.33, 19.91], [-0.0, 6.54, 20.2], [-0.0, 1.42, 20.62], [-2.97, 5.53, 20.78], [2.97, 10.64, 21.21], [1.62, 9.43, 21.5], [4.58, 9.98, 21.81], [2.6, 12.31, 21.89], [0.26, 15.12, 21.98], [-2.71, 6.89, 22.0], [-4.17, 7.87, 22.45], [-1.2, 6.77, 23.05], [-1.19, 1.81, 23.62], [-3.02, 4.39, 23.71], [-1.39, 5.25, 24.09], [3.21, 10.84, 24.15], [1.74, 8.12, 24.23], [4.7, 8.29, 24.17], [0.15, 10.75, 24.49], [1.65, 13.45, 24.76], [-0.07, 4.37, 25.13], [1.78, 9.88, 24.66], [-4.14, 6.93, 25.52], [-1.15, 7.76, 25.91], [0.14, 14.92, 26.34], [-2.81, 7.35, 26.74], [-0.55, 3.94, 26.86], [1.66, 10.1, 26.5], [4.68, 9.25, 27.04], [0.06, 2.3, 27.32], [2.83, 9.07, 27.34], [3.28, 7.86, 46.71], [1.84, 13.53, 46.62], [3.31, 11.73, 46.63], [2.63, 3.74, 46.47], [1.95, 9.74, 46.42], [-4.12, 9.8, 46.44], [-5.06, 7.57, 46.39], [0.41, 7.99, 46.11], [1.91, 6.04, 46.26], [0.41, 11.9, 46.09], [4.88, 7.92, 44.99], [-2.53, 9.52, 44.88], [-2.86, 5.71, 44.75], [0.35, 1.86, 44.76], [-1.46, 3.64, 44.62], [-1.53, 11.84, 44.75], [0.28, 5.4, 44.54], [3.14, 9.72, 44.44], [3.46, 5.92, 44.5], [-1.09, 7.47, 44.44], [0.26, 11.95, 42.96], [-4.07, 9.49, 42.85], [0.25, 15.77, 42.9], [0.61, 7.88, 42.75], [1.82, 5.66, 42.67], [1.8, 13.87, 42.67], [-2.89, 11.66, 42.62], [-2.56, 3.81, 42.46], [1.77, 10.05, 42.48], [-2.6, 7.65, 42.39], [-1.15, 12.09, 40.97], [0.15, 5.43, 40.94], [0.53, 1.64, 40.93], [3.33, 5.98, 40.81], [5.1, 7.72, 40.76], [-0.79, 7.72, 40.77], [3.33, 9.47, 40.73], [0.53, 13.82, 40.61], [0.15, 10.02, 40.59], [-1.16, 3.35, 40.56], [-2.6, 7.83, 39.12], [1.77, 5.39, 39.04], [-2.55, 11.66, 39.03], [3.02, 11.99, 38.93], [-4.13, 9.78, 38.83], [1.8, 9.77, 38.83], [0.58, 7.56, 38.73], [0.22, 16.1, 38.62], [-4.1, 5.95, 38.61], [0.27, 3.51, 38.53], [-1.17, 8.0, 37.09], [3.45, 9.54, 37.06], [3.07, 5.74, 37.05], [0.27, 10.09, 36.93], [-1.49, 11.84, 36.89], [-1.54, 3.63, 36.89], [0.28, 13.57, 36.85], [-2.87, 9.71, 36.73], [-2.48, 5.91, 36.72], [4.76, 7.46, 36.68], [0.27, 3.73, 35.24], [1.83, 9.5, 35.16], [0.22, 7.55, 35.16], [-5.36, 7.89, 35.05], [1.8, 13.88, 34.95], [1.8, 5.67, 34.95], [3.02, 11.67, 34.85], [-2.55, 12.0, 34.74], [-4.16, 10.05, 34.74], [3.33, 7.62, 34.65], [-1.16, 3.91, 33.2], [0.16, 13.64, 33.17], [0.48, 9.88, 33.22], [-2.61, 5.99, 33.1], [-0.86, 7.72, 33.02], [5.16, 7.76, 33.04], [-2.64, 9.46, 32.95], [0.56, 5.63, 32.9], [0.15, 1.84, 32.84], [-1.17, 11.56, 32.81], [3.44, 7.94, 31.44], [1.79, 13.7, 31.27], [3.34, 11.69, 31.29], [-2.91, 11.86, 31.17], [1.82, 9.82, 31.19], [-4.21, 9.83, 31.03], [-5.34, 7.63, 31.0], [0.3, 7.97, 30.95], [1.97, 5.91, 30.97], [0.24, 11.7, 30.7], [4.81, 7.82, 29.4], [-2.76, 9.33, 29.17], [-2.52, 6.03, 29.7], [0.12, 2.11, 29.13], [-1.53, 4.03, 29.15], [-1.47, 11.9, 29.14], [0.24, 5.35, 29.66], [2.72, 9.22, 29.07], [3.95, 5.78, 29.53], [-0.77, 7.34, 29.0]], "relaxed_positions_A": [[-0.08, 9.01, 7.05], [-3.19, 10.67, 7.75], [-4.22, 9.27, 7.2], [-1.42, 9.94, 7.68], [2.25, 4.08, 7.41], [0.11, 7.28, 7.64], [3.15, 6.63, 8.03], [1.81, 7.74, 8.3], [4.75, 6.83, 8.86], [-1.25, 9.91, 9.6], [2.81, 4.95, 8.87], [-1.34, 13.37, 9.58], [-2.87, 10.74, 9.7], [1.7, 8.21, 10.07], [4.73, 8.18, 10.1], [0.21, 2.6, 10.11], [1.56, 5.28, 10.25], [-0.03, 12.58, 10.58], [-4.21, 9.93, 10.65], [1.75, 6.82, 11.23], [4.73, 7.85, 11.88], [0.26, 6.89, 12.29], [3.23, 6.92, 12.31], [-0.37, 12.31, 12.41], [-4.32, 9.98, 12.48], [-1.35, 9.43, 12.8], [-0.0, 10.64, 13.09], [-0.0, 13.73, 13.51], [-2.97, 9.63, 13.67], [2.97, 6.54, 14.1], [1.62, 5.33, 14.39], [-1.35, 14.09, 14.71], [2.6, 8.21, 14.78], [0.26, 2.81, 14.88], [-2.71, 10.99, 14.89], [1.76, 3.77, 15.35], [-1.21, 10.92, 15.96], [-1.21, 14.04, 16.54], [-2.97, 8.45, 16.56], [-1.35, 9.31, 16.83], [3.23, 6.72, 17.13], [1.77, 4.1, 17.15], [-1.2, 12.31, 17.15], [0.26, 6.72, 17.16], [-4.32, 9.31, 17.46], [-0.0, 8.45, 17.73], [1.76, 5.83, 17.76], [1.76, 2.71, 18.34], [-1.21, 11.97, 18.95], [0.26, 2.78, 19.4], [-2.71, 11.02, 19.42], [-0.37, 8.21, 19.52], [1.62, 5.88, 19.59], [-1.35, 13.54, 19.91], [-0.0, 14.75, 20.2], [-0.0, 9.63, 20.62], [2.97, 5.53, 20.78], [-2.97, 10.64, 21.21], [-4.32, 9.43, 21.5], [-1.35, 9.98, 21.81], [2.6, 4.1, 21.89], [0.26, 6.92, 21.98], [3.23, 6.89, 22.0], [1.76, 7.85, 22.45], [4.72, 6.87, 23.05], [-1.24, 9.96, 23.63], [2.94, 4.41, 23.72], [-1.44, 13.58, 24.13], [-2.71, 10.86, 24.24], [-4.17, 8.25, 24.24], [-1.24, 8.21, 24.17], [0.23, 2.73, 24.29], [1.61, 5.17, 24.79], [-0.13, 13.26, 25.44], [-4.22, 10.0, 24.76], [1.7, 6.82, 25.6], [4.74, 7.83, 25.92], [0.21, 6.85, 26.62], [3.09, 7.37, 26.7], [-0.57, 12.27, 26.9], [-4.26, 10.0, 26.63], [-1.18, 9.35, 26.99], [-0.1, 10.65, 26.38], [-2.96, 9.1, 27.45], [-0.08, 0.8, 7.05], [2.75, 10.67, 7.75], [1.71, 9.27, 7.2], [4.51, 9.94, 7.68], [2.25, 12.29, 7.41], [0.11, 15.49, 7.64], [-2.79, 6.63, 8.03], [-4.12, 7.74, 8.3], [-1.19, 6.83, 8.86], [4.68, 9.91, 9.6], [-3.12, 4.95, 8.87], [-1.34, 5.16, 9.58], [3.07, 10.74, 9.7], [-4.24, 8.21, 10.07], [-1.21, 8.18, 10.1], [0.21, 10.81, 10.11], [1.56, 13.49, 10.25], [-0.03, 4.37, 10.58], [1.73, 9.93, 10.65], [-4.18, 6.82, 11.23], [-1.2, 7.85, 11.88], [0.26, 15.09, 12.29], [-2.71, 6.92, 12.31], [-0.37, 4.1, 12.41], [1.62, 9.98, 12.48], [4.58, 9.43, 12.8], [-0.0, 2.44, 13.09], [-0.0, 5.53, 13.51], [2.97, 9.63, 13.67], [-2.97, 6.54, 14.1], [1.62, 13.54, 14.39], [-1.35, 5.88, 14.71], [-3.34, 8.21, 14.78], [0.26, 11.02, 14.88], [3.23, 10.99, 14.89], [1.76, 11.97, 15.35], [-1.21, 2.71, 15.96], [-1.21, 5.83, 16.54], [2.97, 8.45, 16.56], [4.58, 9.31, 16.83], [-2.71, 6.72, 17.13], [1.77, 12.31, 17.15], [-1.2, 4.1, 17.15], [0.26, 14.92, 17.16], [1.62, 9.31, 17.46], [-0.0, 0.25, 17.73], [-4.17, 5.83, 17.76], [1.76, 10.92, 18.34], [-1.21, 3.77, 18.95], [0.26, 10.99, 19.4], [3.23, 11.02, 19.42], [5.56, 8.21, 19.52], [1.62, 14.09, 19.59], [-1.35, 5.33, 19.91], [-0.0, 6.54, 20.2], [-0.0, 1.42, 20.62], [-2.97, 5.53, 20.78], [2.97, 10.64, 21.21], [1.62, 9.43, 21.5], [4.58, 9.98, 21.81], [2.6, 12.31, 21.89], [0.26, 15.12, 21.98], [-2.71, 6.89, 22.0], [-4.17, 7.87, 22.46], [-1.2, 6.77, 23.06], [-1.18, 1.82, 23.62], [-3.02, 4.4, 23.71], [-1.4, 5.26, 24.1], [3.21, 10.85, 24.14], [1.76, 8.13, 24.23], [4.73, 8.29, 24.17], [0.16, 10.76, 24.49], [1.65, 13.46, 24.76], [-0.08, 4.39, 25.16], [1.79, 9.89, 24.65], [-4.12, 6.93, 25.53], [-1.12, 7.78, 25.92], [0.16, 14.92, 26.34], [-2.79, 7.36, 26.73], [-0.56, 3.95, 26.88], [1.67, 10.12, 26.49], [4.71, 9.28, 27.02], [0.08, 2.33, 27.34], [2.87, 9.14, 27.33], [3.21, 7.84, 46.74], [1.77, 13.51, 46.65], [3.25, 11.71, 46.66], [2.57, 3.72, 46.5], [1.88, 9.72, 46.45], [-4.18, 9.78, 46.47], [-5.13, 7.55, 46.42], [0.34, 7.97, 46.14], [1.84, 6.01, 46.29], [0.35, 11.88, 46.12], [4.82, 7.9, 45.02], [-2.6, 9.5, 44.91], [-2.92, 5.69, 44.78], [0.28, 1.84, 44.79], [-1.53, 3.62, 44.65], [-1.6, 11.82, 44.78], [0.21, 5.38, 44.57], [3.08, 9.7, 44.47], [3.39, 5.89, 44.53], [-1.16, 7.45, 44.47], [0.19, 11.92, 42.99], [-4.14, 9.47, 42.88], [0.18, 15.74, 42.93], [0.54, 7.86, 42.78], [1.75, 5.64, 42.7], [1.73, 13.85, 42.69], [-2.96, 11.64, 42.65], [-2.63, 3.78, 42.49], [1.7, 10.03, 42.51], [-2.66, 7.63, 42.42], [-1.22, 12.07, 41.0], [0.08, 5.41, 40.96], [0.46, 1.62, 40.96], [3.26, 5.96, 40.84], [5.03, 7.69, 40.79], [-0.86, 7.7, 40.8], [3.26, 9.45, 40.76], [0.46, 13.8, 40.64], [0.08, 10.0, 40.62], [-1.23, 3.33, 40.59], [-2.67, 7.81, 39.15], [1.7, 5.37, 39.07], [-2.62, 11.64, 39.06], [2.95, 11.96, 38.96], [-4.2, 9.76, 38.86], [1.73, 9.75, 38.86], [0.51, 7.54, 38.76], [0.15, 16.08, 38.65], [-4.17, 5.93, 38.64], [0.2, 3.49, 38.56], [-1.24, 7.97, 37.12], [3.38, 9.52, 37.09], [3.0, 5.72, 37.08], [0.2, 10.07, 36.96], [-1.56, 11.82, 36.92], [-1.61, 3.61, 36.91], [0.21, 13.55, 36.88], [-2.94, 9.68, 36.76], [-2.55, 5.89, 36.75], [4.69, 7.44, 36.71], [0.2, 3.71, 35.27], [1.76, 9.48, 35.19], [0.15, 7.53, 35.19], [-5.43, 7.87, 35.08], [1.73, 13.86, 34.98], [1.73, 5.65, 34.98], [2.96, 11.65, 34.88], [-2.62, 11.98, 34.77], [-4.22, 10.02, 34.77], [3.26, 7.6, 34.68], [-1.22, 3.89, 33.21], [0.07, 13.62, 33.2], [0.42, 9.83, 33.21], [-2.67, 5.97, 33.1], [-0.91, 7.68, 33.02], [5.08, 7.73, 33.05], [-2.7, 9.43, 32.97], [0.52, 5.61, 32.93], [0.08, 1.81, 32.85], [-1.25, 11.52, 32.82], [3.35, 7.89, 31.4], [1.69, 13.63, 31.29], [3.24, 11.63, 31.35], [-2.97, 11.82, 31.16], [1.73, 9.75, 31.17], [-4.27, 9.78, 31.05], [-5.41, 7.59, 30.99], [0.21, 7.9, 30.88], [1.87, 5.83, 30.96], [0.17, 11.67, 30.7], [4.75, 7.78, 29.4], [-2.79, 9.29, 29.19], [-2.71, 5.85, 29.6], [0.14, 2.09, 29.14], [-1.7, 3.83, 29.19], [-1.54, 11.86, 29.13], [0.06, 5.21, 29.77], [2.83, 9.46, 29.06], [3.84, 5.74, 29.5], [-0.92, 7.15, 28.98]], "largest_force_eV_per_A": 0.105}, "notes_on_the_results": {"warnings": ["Alone, the slab of Ge₃N₄ has states deep in its gap, as a face that isn't fully reconstructed does. Its bare levels, the dipole and the work may therefore be far from a real surface's, and so may the line-up where the crystals hardly bond."]}, "run_times": ["structure search with the learned potential PET-MAD and D3 (268 atoms): 1,346 s on 16 vCPUs (AMD EPYC).", "r²SCAN+rVV10 potentials and edges of a bulk crystal in our DFT code, 2 runs (28 to 40 atoms): 14 to 26 s each on 16 vCPUs (AMD EPYC).", "HSE06 band edges of a bulk crystal in our DFT code, 2 runs (28 to 40 atoms): 16 to 18 s each on 60 vCPUs (AMD EPYC).", "r²SCAN+rVV10 relaxation of a slab in our DFT code, 6 runs (100 to 268 atoms): 126 to 3,149 s each on 16 vCPUs (AMD EPYC, Intel Xeon).", "r²SCAN+rVV10 single point of a slab in our DFT code, 5 runs (100 to 268 atoms): 61 to 398 s each on 16 vCPUs (AMD EPYC, Intel Xeon)."]}